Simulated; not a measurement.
{"material": "Pm-3m ScPd₃(110) on P6₃/mmc CaIn₂P₂(10-10)", "family": "metals on semiconductors and insulators", "design": {"substrate": "CaIn2P2", "film": "ScPd3", "fit": 1}, "method": "One abrupt interface between two stoichiometric slabs in vacuum, at 0 K, with the film strained to the substrate. Indices are on the axes of each space group's standard setting. Each crystal was relaxed beforehand in r²SCAN+rVV10 in VASP. The learned potential PET-MAD ranked its faces and endings, and with D3 chose the arrangement, and but for magnetic metals and some other magnets set the film's thinning and inner displacements and each slab's far face, which DFT holds as they are. r²SCAN+rVV10 in our DFT code (PAW, 480 eV, dipole correction) relaxed up to 6 Å on each side of the interface, and the same atoms of each slab alone, for up to three pairs of endings. The values are those of the pair with the highest work of separation less the cost of its two cuts, which is the potential's less what the bare slabs gain in DFT. Band edges are those of the unstrained bulk crystals in HSE06, plus any spin–orbit shift from r²SCAN in VASP, lined up by the atoms' potentials in each slab's middle, and followed to the interface along any field there.", "check_against_measurements": {"summary": "The barriers were compared with published measurements on 249 pairs, whatever face was measured and with a pair's two barriers related by its measured gap, and were 0.45 eV off for electrons and 0.53 for holes (root mean square), with the largest misses on wide gaps. Their differences between two substrates under one metal beat predicting none, though for electrons only narrowly without the gaps of over 5 eV, but those between two metals on one substrate didn't: they were 0.44 eV off against 0.38, though 70% of those measured at 0.2 eV or more had the right sign. The works were compared with those of 62 pairs, mostly from liquid drops on ceramics or glass and then raised by 28% (the median by which the solid metals' calculated surface energies exceed their liquids' measured surface tensions), and were 0.76 J/m² too high on average, most of all on nitrides, SiC and diamond, and their differences were worse than predicting none (1.04 against 0.54 J/m²). The dipole is unchecked. Where two metals' barriers were calculated to differ by 0.65 eV or more, the measured difference was typically a third of that, so a ranking of metals is the calculation's, and may not hold in real contacts. The 25 electron barriers that were calculated at 0.6 eV or less, with 1.5 eV or more for holes, were 0.5 eV too low on average. About a fifth of the library was added after this comparison: most of its magnets, ordered alloys and semimetals, every crystal of over 24 atoms, and those with Pr, Nd or a noble gas. Eleven electron barriers with those metals, seven of them Cr's, were then 0.77 eV off, or 0.43 without Cr on BN, which was 2.2 eV too low. Three more were stopped unfinished.", "properties": {"electron barrier": {"bar": "missed, with an error in a change of substrate of 0.63 eV, against a bar of 0.40 and 1.31 for predicting no change", "least_change_taken_as_resolved": "0.65 eV"}, "hole barrier": {"bar": "missed, with an error in a change of substrate of 0.80 eV, against a bar of 0.40 and 1.71 for predicting no change", "least_change_taken_as_resolved": "0.8 eV"}}, "failed": {"a barrier's change between two metals on one substrate": "an error of 0.44 eV, against a bar of 0.40 and 0.38 for predicting no change", "work of separation": "an error in a change of 1.04 J/m², against a bar of 0.45 and 0.54 for predicting no change"}}, "known_limit": "Against measurements of liquid metals on crystals with a gap, this method's works of separation did worse than predicting no change. They are those of ideal, clean faces, and can be many times the measured ones, above all on diamond, SiC and nitrides.", "warnings": ["Nothing tests how far the two crystals would react in time, or whether this interface could be grown. Other faces, endings or oxygen contents can give very different values."], "caution": "Some of these results are doubtful; see the notes after them.", "substrate": {"formula": "CaIn2P2", "space_group": "P6_3/mmc", "lattice_lengths_A": [4.036, 4.036, 17.422], "face": "(10-10)", "cells_in_the_ending": 1, "outer_planes_before_relaxing": "In₂, P₂ at 1.2 Å, Ca₂ at 2.3 Å", "on_the_relaxed_bare_face": "each element's outermost atom lies at a depth of 0.0 Å for In, 0.5 Å for P and 1.9 Å for Ca", "hse06_gap_eV": 1.14, "r2scan_rvv10_gap_without_spin_orbit_coupling_eV": 0.86, "spin_orbit_coupling_included": true, "bare_ionisation_energy_eV": 3.3, "bare_electron_affinity_eV": 2.16}, "film": {"formula": "ScPd3", "space_group": "Pm-3m", "lattice_lengths_A": [3.966, 3.966, 3.966], "face": "(110)", "cells_in_the_ending": 1, "outer_planes_before_relaxing": "Pd, ScPd at 1.4 Å, Pd₂ at 2.8 Å (the cut goes through a plane of Pd₂, and leaves it partly filled, with Pd)", "on_the_relaxed_bare_face": "each element's outermost atom lies at a depth of 0.0 Å for Pd and 1.3 Å for Sc", "note": "The lattice lengths are the unstrained crystal's, and the bare levels the strained film's.", "bare_work_function_eV": 4.21}, "fit": "3 cells of ScPd₃(110) on 1 of CaIn₂P₂(10-10), with [001] along [1-210], in 70.3 Å² and 130 atoms; the film is strained by +3.5% and +1.8% in the plane and −1.5% along its normal", "values": {"electron_barrier_eV": 1.28, "hole_barrier_eV": -0.14, "work_of_separation_J_per_m2": 2.54, "shortest_distance_across_A": 2.34, "interface_dipole_eV": 0.77}, "standard_errors": {"electron_barrier_eV": 0.2, "hole_barrier_eV": 0.2, "interface_dipole_eV": 0.2}, "definitions": {"electron_barrier_eV": "The substrate's conduction edge less the Fermi level.", "hole_barrier_eV": "The Fermi level less the substrate's valence edge.", "work_of_separation_J_per_m2": "The energy to part the interface into two relaxed slabs, with the film still strained.", "shortest_distance_across_A": "The shortest distance between an atom of the substrate and one of the film.", "interface_dipole_eV": "How far joining raises the film's levels against the substrate's, from where a common vacuum level puts them.", "standard_errors": "Rough allowances for tied endings, a field in a slab, charge in r²SCAN's bands or a semimetal's gap on the k-mesh. They aren't statistical, and leave out the method's own error."}, "search": ["the learned potential PET-MAD, with D3's dispersion, relaxed 30 placings of 3 pairs of endings, and has a work of separation of 2.53 J/m² for this one", "CaIn₂P₂ ends, before relaxing and in one cell of its face, in In₂, P₂ at 1.2 Å, Ca₂ at 2.3 Å", "ScPd₃ ends, before relaxing and in one cell of its face, in Pd, ScPd at 1.4 Å, Pd₂ at 2.8 Å (the cut goes through a plane of Pd₂, and leaves it partly filled, with Pd)"], "other_endings": ["in the same DFT with ScPd₃ ending in Pd₂, ScPd at 1.4 Å, Pd₂ at 2.8 Å, which ranks 0.42 J/m² behind: electron barrier 1.25 eV, hole barrier −0.10 eV, dipole +1.10 eV and work of separation 1.94 J/m², with a bare work function of 4.51 eV for ScPd₃ and Pd–P nearest across (its joined cell's furthest atom, of Ca, moved 3.31 Å; less sure, for a negative barrier, states deep in a bare slab's gap and a rearranged joined cell)", "in the same DFT with ScPd₃ ending in ScPd, Pd₂ at 1.4 Å, ScPd at 2.8 Å, which ranks 0.97 J/m² behind: electron barrier 1.55 eV, hole barrier −0.41 eV, dipole +0.07 eV and work of separation 1.40 J/m², with a bare work function of 3.78 eV for ScPd₃ and Sc–P nearest across (its joined cell's furthest atom, of Ca, moved 1.03 Å; less sure, for charge in r²SCAN's own bands, a negative barrier and states deep in a bare slab's gap)"], "bonding": "shortest distance across 2.34 Å (Pd–P, the film's atom first); contacts within 1.17 times their covalent radii and 0.7 Å of both atoms' shortest: Pd–P 15.6 per nm² at 2.34–2.51 Å, Pd–In 10.0 per nm² at 2.59–2.83 Å, Sc–P 5.7 per nm² at 2.83–2.98 Å, Sc–In 4.3 per nm² at 3.11–3.13 Å", "structure": {"cell_A": [[4.036, 0.0, 0.0], [0.0, 17.422, 0.0], [0.0, 0.0, 51.2]], "symbols": "In In P P Ca Ca In In P P In In P P Ca Ca In In P P In In P P Ca Ca In In P P In In P P Ca Ca In In P P In In P P Ca Ca In In P P In In P P Ca Ca In In P P In In P P Ca Ca P P In In Pd Sc Pd Pd Pd Sc Pd Pd Pd Sc Pd Pd Pd Sc Pd Pd Pd Sc Pd Pd Pd Sc Pd Pd Pd Sc Pd Pd Pd Sc Pd Pd Pd Sc Pd Pd Pd Sc Pd Pd Pd Sc Pd Pd Pd Sc Pd Pd Pd Sc Pd Pd Pd Sc Pd Pd Pd Sc Pd Pd", "substrate_atoms": 70, "positions_from_the_learned_potential_A": [[4.04, 14.46, 6.58], [4.03, 11.68, 6.6], [2.02, 10.34, 7.29], [2.02, 15.81, 7.27], [4.03, 0.17, 8.62], [4.03, 8.54, 8.62], [2.02, 14.47, 9.66], [2.02, 11.67, 9.67], [2.02, 6.94, 9.64], [2.01, 1.78, 9.65], [4.03, 2.98, 10.74], [4.03, 5.74, 10.73], [4.03, 10.52, 10.81], [4.03, 15.62, 10.81], [2.02, 0.08, 11.98], [2.02, 8.63, 11.98], [4.04, 14.46, 13.15], [4.04, 11.68, 13.15], [4.04, 6.92, 13.15], [4.04, 1.79, 13.15], [2.02, 2.97, 14.32], [2.02, 5.75, 14.32], [2.02, 10.5, 14.32], [2.02, 15.63, 14.32], [4.04, 0.0, 15.48], [4.04, 8.71, 15.48], [2.02, 14.46, 16.65], [2.02, 11.68, 16.65], [2.02, 6.92, 16.65], [2.02, 1.79, 16.65], [0.0, 2.97, 17.81], [0.0, 5.75, 17.81], [0.0, 10.5, 17.81], [0.0, 15.63, 17.81], [2.02, 0.0, 18.98], [2.02, 8.71, 18.98], [4.04, 14.46, 20.14], [4.04, 11.68, 20.14], [4.04, 6.92, 20.14], [4.04, 1.79, 20.14], [2.02, 2.97, 21.31], [2.02, 5.75, 21.31], [2.02, 10.5, 21.31], [2.02, 15.63, 21.31], [4.04, 0.0, 22.47], [4.04, 8.71, 22.47], [2.02, 14.46, 23.64], [2.02, 11.68, 23.64], [2.02, 6.92, 23.64], [2.02, 1.79, 23.64], [0.0, 2.97, 24.8], [0.0, 5.75, 24.8], [0.0, 10.5, 24.8], [0.0, 15.63, 24.8], [2.02, 17.26, 26.0], [2.02, 8.84, 26.05], [4.03, 14.46, 27.19], [4.03, 11.75, 27.14], [4.04, 7.03, 27.12], [0.0, 1.62, 26.99], [2.02, 2.88, 28.04], [2.01, 5.74, 28.15], [2.02, 10.8, 28.43], [2.02, 15.45, 28.44], [4.04, 17.28, 29.39], [4.03, 9.03, 29.4], [2.02, 9.4, 31.58], [2.02, 17.18, 31.64], [0.0, 3.66, 30.19], [2.02, 5.97, 31.04], [2.02, 9.03, 44.62], [0.0, 13.44, 43.38], [0.0, 10.5, 43.32], [2.02, 11.96, 42.13], [2.02, 9.03, 42.0], [0.0, 10.48, 40.68], [0.0, 13.36, 40.68], [2.02, 9.03, 39.31], [2.02, 11.93, 39.31], [4.04, 13.38, 37.93], [4.04, 10.48, 37.93], [2.02, 11.96, 36.5], [2.02, 9.06, 36.6], [0.0, 10.58, 35.24], [0.0, 13.38, 35.06], [2.02, 9.07, 33.92], [2.02, 11.98, 33.63], [4.04, 13.31, 32.1], [4.03, 10.46, 32.4], [2.02, 11.72, 30.77], [2.02, 3.22, 44.62], [0.0, 7.63, 43.38], [0.0, 4.69, 43.32], [2.02, 6.16, 42.13], [2.02, 3.23, 42.0], [0.0, 4.68, 40.68], [0.0, 7.55, 40.68], [2.02, 3.22, 39.31], [2.02, 6.12, 39.31], [4.04, 7.58, 37.93], [4.04, 4.67, 37.93], [2.02, 6.12, 36.57], [2.02, 3.22, 36.53], [0.0, 4.66, 35.25], [0.0, 7.61, 35.26], [2.02, 3.21, 33.69], [2.02, 6.2, 33.85], [0.0, 7.68, 32.7], [0.0, 4.83, 32.51], [2.02, 1.96, 30.72], [2.02, 14.84, 44.62], [0.0, 1.82, 43.38], [0.0, 16.31, 43.32], [2.02, 0.35, 42.13], [2.02, 14.84, 42.0], [0.0, 16.29, 40.68], [0.0, 1.74, 40.68], [2.02, 14.83, 39.31], [2.02, 0.32, 39.31], [4.04, 1.77, 37.93], [4.04, 16.29, 37.93], [2.02, 0.3, 36.6], [2.02, 14.81, 36.51], [0.0, 16.2, 35.26], [0.0, 1.77, 35.21], [2.02, 14.74, 33.66], [2.02, 0.29, 33.92], [0.0, 1.66, 32.62], [0.0, 16.22, 32.44], [2.02, 14.86, 30.81]], "relaxed_positions_A": [[4.04, 14.46, 6.58], [4.03, 11.68, 6.6], [2.02, 10.34, 7.29], [2.02, 15.81, 7.27], [4.03, 0.17, 8.62], [4.03, 8.54, 8.62], [2.02, 14.47, 9.66], [2.02, 11.67, 9.67], [2.02, 6.94, 9.64], [2.01, 1.78, 9.65], [4.03, 2.98, 10.74], [4.03, 5.74, 10.73], [4.03, 10.52, 10.81], [4.03, 15.62, 10.81], [2.02, 0.08, 11.98], [2.02, 8.63, 11.98], [4.04, 14.46, 13.15], [4.04, 11.68, 13.15], [4.04, 6.92, 13.15], [4.04, 1.79, 13.15], [2.02, 2.97, 14.32], [2.02, 5.75, 14.32], [2.02, 10.5, 14.32], [2.02, 15.63, 14.32], [4.04, 0.0, 15.48], [4.04, 8.71, 15.48], [2.02, 14.46, 16.65], [2.02, 11.68, 16.65], [2.02, 6.92, 16.65], [2.02, 1.79, 16.65], [0.0, 2.97, 17.81], [0.0, 5.75, 17.81], [0.0, 10.5, 17.81], [0.0, 15.63, 17.81], [2.02, 0.0, 18.98], [2.02, 8.71, 18.98], [4.04, 14.46, 20.14], [4.04, 11.68, 20.14], [4.04, 6.92, 20.14], [4.04, 1.79, 20.14], [2.02, 2.97, 21.31], [2.02, 5.75, 21.31], [2.02, 10.5, 21.31], [2.02, 15.63, 21.31], [4.04, 0.0, 22.47], [4.04, 8.71, 22.47], [2.02, 14.46, 23.64], [2.02, 11.68, 23.64], [2.02, 6.92, 23.64], [2.02, 1.79, 23.64], [0.0, 2.97, 24.8], [0.0, 5.75, 24.8], [0.0, 10.5, 24.8], [0.0, 15.63, 24.8], [2.02, 17.28, 25.97], [2.02, 8.83, 26.01], [4.04, 14.46, 27.18], [4.04, 11.75, 27.14], [4.04, 7.03, 27.15], [0.0, 1.65, 27.03], [2.02, 2.86, 28.08], [2.02, 5.73, 28.12], [2.02, 10.79, 28.44], [2.02, 15.47, 28.44], [4.04, 17.27, 29.37], [4.04, 9.05, 29.4], [2.02, 9.32, 31.55], [2.02, 17.12, 31.63], [0.0, 3.57, 30.22], [2.02, 5.94, 31.04], [2.02, 9.04, 44.62], [0.0, 13.45, 43.38], [0.0, 10.51, 43.32], [2.02, 11.98, 42.13], [2.02, 9.04, 42.01], [0.0, 10.5, 40.68], [0.0, 13.37, 40.68], [2.02, 9.04, 39.32], [2.02, 11.94, 39.32], [4.04, 13.39, 37.94], [4.04, 10.49, 37.94], [2.02, 11.96, 36.5], [2.02, 9.07, 36.58], [0.0, 10.58, 35.24], [0.0, 13.37, 35.05], [2.02, 9.07, 33.9], [2.02, 11.98, 33.64], [4.04, 13.29, 32.16], [4.04, 10.45, 32.43], [2.02, 11.65, 30.8], [2.02, 3.23, 44.62], [0.0, 7.64, 43.38], [0.0, 4.71, 43.32], [2.02, 6.17, 42.13], [2.02, 3.24, 42.01], [0.0, 4.69, 40.68], [0.0, 7.56, 40.68], [2.02, 3.23, 39.32], [2.02, 6.13, 39.32], [4.04, 7.59, 37.94], [4.04, 4.68, 37.94], [2.02, 6.12, 36.57], [2.02, 3.22, 36.52], [0.0, 4.66, 35.27], [0.0, 7.6, 35.24], [2.02, 3.21, 33.69], [2.02, 6.2, 33.84], [0.0, 7.69, 32.68], [0.0, 4.8, 32.5], [2.02, 1.9, 30.74], [2.02, 14.85, 44.62], [0.0, 1.83, 43.38], [0.0, 16.32, 43.32], [2.02, 0.36, 42.13], [2.02, 14.85, 42.01], [0.0, 16.3, 40.68], [0.0, 1.76, 40.68], [2.02, 14.85, 39.32], [2.02, 0.33, 39.32], [4.04, 1.78, 37.94], [4.04, 16.3, 37.94], [2.02, 0.3, 36.59], [2.02, 14.8, 36.51], [0.0, 16.18, 35.28], [0.0, 1.76, 35.2], [2.02, 14.73, 33.67], [2.02, 0.25, 33.91], [0.0, 1.64, 32.65], [0.0, 16.2, 32.44], [2.02, 14.84, 30.82]], "largest_force_eV_per_A": 0.019}, "notes_on_the_results": {"warnings": ["Alone, the slab of CaIn₂P₂ has states deep in its gap, as a face that isn't fully reconstructed does. Its bare levels, the dipole and the work may therefore be far from a real surface's, and so may the line-up where the crystals hardly bond.", "The Fermi level has reached r²SCAN's own valence band, whose carriers hold it back, so the barriers are less sure. The edges are read just behind the relaxed atoms.", "A negative barrier's size isn't reliable, since the edges were corrected after the charge had settled, and the k-mesh misses the band's extremum. It means that there is little or no barrier, and that the other is about the gap.", "The joined cell has rearranged, moving an atom of P in CaIn₂P₂ by 2.6 Å and an atom of Pd in ScPd₃ by 2.6 Å, and another search could end elsewhere.", "The crystals have begun to react or mix, and the values include that. These atoms have lost at least half of their shortest bonds to their own crystal, and are bonded to the other: 2 P of CaIn₂P₂ (from In to Pd).", "Alone, the slab of ScPd₃ has rearranged, moving an atom of Pd by 3.0 Å, much as in the joined cell. Its bare levels are that slab's, and the work is measured against it."]}, "run_times": ["structure search with the learned potential PET-MAD and D3 (130 atoms): 248 s on 16 vCPUs (AMD EPYC).", "r²SCAN+rVV10 potentials and edges of a bulk crystal in our DFT code (10 atoms): 14 s on 16 vCPUs (Intel Xeon).", "HSE06 band edges of a bulk crystal in our DFT code (10 atoms): 13 s on 16 vCPUs (Intel Xeon).", "r²SCAN+rVV10 relaxation of a slab in our DFT code, 7 runs (60 to 130 atoms): 70 to 771 s each on 16 vCPUs (AMD EPYC, Intel Xeon).", "r²SCAN+rVV10 single point of a slab in our DFT code, 7 runs (60 to 130 atoms): 76 to 988 s each on 16 vCPUs (Intel Xeon)."]}